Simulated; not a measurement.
{"series": "Reactions with N2H4 in the gas: protolysis, by its H–NH2NH, at a precursor's H", "what_changes": "the precursor, which may be a fragment of one or the product of its earlier exchanges, and may never have been made", "about": "These values are gathered from the members' own records, and the series may have further members that aren't given here. A pair of members is compared in the methods that have both. The methods disagree on it if two put it in opposite orders, each by more than any stated margin, and it's otherwise too close to tell if one is within that margin. Signs are counted likewise. A percentage is null where the mean size is within the margin. Agreement between methods doesn't show that they're right.", "quantities": [{"quantity": "the reaction's enthalpy at 298 K, in kJ/mol", "methods_and_checks": ["Single points in def2-TZVPD in PySCF, on ωB97X-D3(BJ) structures (or in a few cases ωB97X-V's) that the learned potential OrbMol-v2 proposed, with harmonic thermal terms. Each is one reaction of free molecules in the gas, which was listed by rule, and the pair may react faster in another way. Against measurements on small molecules, ωB97M-V missed three of our five marks. Its reaction enthalpies are off by 7 kJ/mol on average (8%) in 27 cases with no transition metal, which passed, and by 20 (24%) in 14 with one, which missed. Its 16 rates of abstraction are off threefold on average, which passed. Its 12 other rates are off twentyfold, and their changes between like cases by 106%, which missed. The worst are its only two of transition metals: Ti(NMe2)4 with NH3 is ten million times too slow, for no known reason, and Fe(CO)4 with H2, which changes spin, 20,000 times too fast. Its 20 activation energies are off by 7 kJ/mol (42%), which missed. In that order CCSD(T), which lacks that Ti case, is off by 6%, 16%, elevenfold, eightfold and 21%. Four more cases have no calculated rate. Nearly all the rates are of silanes and germanes, and none is of Mo, W, Ru, Rh or Ir, nor of an exchange between centres, a silylation, an addition to an oxo or a transfer of O."], "members": [{"member": "AlH(CH3)2 + N2H4 → Al(NH2NH)(CH3)2 + H2", "ωB97M-V": -88.6, "PW6B95-D3(BJ)": -90.4, "PBE0-D3(BJ)": -84.0, "r²SCAN-D4": -98.7}, {"member": "GeH4 + N2H4 → GeH3NHNH2 + H2", "ωB97M-V": 12.7, "PW6B95-D3(BJ)": 13.4, "PBE0-D3(BJ)": 16.0, "r²SCAN-D4": 9.9}, {"member": "IrH(CO)4 + N2H4 → Ir(NH2NH)(CO)4 + H2", "note": "Its own record has doubts.", "ωB97M-V": 104.5, "PW6B95-D3(BJ)": 100.6, "PBE0-D3(BJ)": 106.6, "r²SCAN-D4": 92.3}, {"member": "MoH2(EtCp)2 + N2H4 → MoH(NH2NH)(EtCp)2 + H2 (EtCp is ethylcyclopentadienyl, C7H9)", "ωB97M-V": 45.4, "PW6B95-D3(BJ)": 37.7, "PBE0-D3(BJ)": 46.8, "r²SCAN-D4": 27.8}, {"member": "MoH2Cp2 + N2H4 → MoH(NH2NH)Cp2 + H2 (Cp is cyclopentadienyl, C5H5)", "note": "Its own record has doubts.", "ωB97M-V": 51.8, "PW6B95-D3(BJ)": 45.0, "PBE0-D3(BJ)": 52.4, "r²SCAN-D4": 34.5}, {"member": "MoHCp(CO)3 + N2H4 → Mo(NH2NH)Cp(CO)3 + H2 (Cp is cyclopentadienyl, C5H5)", "note": "Its own record has doubts.", "ωB97M-V": 79.2, "PW6B95-D3(BJ)": 73.9, "PBE0-D3(BJ)": 84.1, "r²SCAN-D4": 63.4}, {"member": "NbH3Cp2 + N2H4 → NbH2(NH2NH)Cp2 + H2 (Cp is cyclopentadienyl, C5H5)", "note": "Its own record has doubts.", "ωB97M-V": 33.9, "PW6B95-D3(BJ)": 28.7, "PBE0-D3(BJ)": 37.0, "r²SCAN-D4": 20.6}, {"member": "RhH(CO)4 + N2H4 → Rh(NH2NH)(CO)4 + H2", "note": "Its own record has doubts.", "ωB97M-V": 102.3, "PW6B95-D3(BJ)": 93.0, "PBE0-D3(BJ)": 99.7, "r²SCAN-D4": 78.8}, {"member": "SiH(CH3)3 + N2H4 → Si(CH3)3(NHNH2) + H2", "ωB97M-V": -50.7, "PW6B95-D3(BJ)": -47.0, "PBE0-D3(BJ)": -44.8, "r²SCAN-D4": -52.7}, {"member": "SiH(N(CH3)2)3 + N2H4 → Si(N(CH3)2)3(NHNH2) + H2", "ωB97M-V": -61.6, "PW6B95-D3(BJ)": -60.1, "PBE0-D3(BJ)": -55.5, "r²SCAN-D4": -64.2}, {"member": "SiH2Cl2 + N2H4 → SiHCl2NHNH2 + H2", "ωB97M-V": -65.5, "PW6B95-D3(BJ)": -63.1, "PBE0-D3(BJ)": -60.8, "r²SCAN-D4": -69.1}, {"member": "SiH2I2 + N2H4 → SiHI2NHNH2 + H2", "ωB97M-V": -60.4, "PW6B95-D3(BJ)": -59.5, "PBE0-D3(BJ)": -57.0, "r²SCAN-D4": -64.3}, {"member": "SiH3N(CH3)2 + N2H4 → SiH2(N(CH3)2)(NHNH2) + H2", "ωB97M-V": -59.6, "PW6B95-D3(BJ)": -58.4, "PBE0-D3(BJ)": -55.6, "r²SCAN-D4": -63.6}, {"member": "SiHCl3 + N2H4 → SiCl3NHNH2 + H2", "ωB97M-V": -65.5, "PW6B95-D3(BJ)": -63.3, "PBE0-D3(BJ)": -61.6, "r²SCAN-D4": -69.8}, {"member": "TaH3Cp2 + N2H4 → TaH2(NH2NH)Cp2 + H2 (Cp is cyclopentadienyl, C5H5)", "note": "Its own record has doubts.", "ωB97M-V": 18.2, "PW6B95-D3(BJ)": 11.8, "PBE0-D3(BJ)": 20.6, "r²SCAN-D4": 6.7}, {"member": "WH2Cp2 + N2H4 → WH(NH2NH)Cp2 + H2 (Cp is cyclopentadienyl, C5H5)", "ωB97M-V": 36.7, "PW6B95-D3(BJ)": 31.8, "PBE0-D3(BJ)": 38.6, "r²SCAN-D4": 23.7}], "agreement": {"margin": 4.0, "all methods": {"on_each_member's_sign": {"agree": 16, "disagree": 0}, "on_each_pair's_order": {"agree": 109, "disagree": 0, "too_close_to_tell": 11}}, "PW6B95-D3(BJ) against ωB97M-V": {"on_each_member's_sign": {"agree": 16, "disagree": 0}, "on_each_pair's_order": {"agree": 109, "disagree": 0, "too_close_to_tell": 11}, "mean_difference": -2.42, "mean_absolute_difference_as_percent_of_the_mean_size": 6.8, "mean_absolute_difference_in_changes_between_members_as_percent_of_their_mean_size": 6.4}, "PBE0-D3(BJ) against ωB97M-V": {"on_each_member's_sign": {"agree": 16, "disagree": 0}, "on_each_pair's_order": {"agree": 111, "disagree": 0, "too_close_to_tell": 9}, "mean_difference": 3.11, "mean_absolute_difference_as_percent_of_the_mean_size": 5.9, "mean_absolute_difference_in_changes_between_members_as_percent_of_their_mean_size": 3.2}, "r²SCAN-D4 against ωB97M-V": {"on_each_member's_sign": {"agree": 16, "disagree": 0}, "on_each_pair's_order": {"agree": 111, "disagree": 0, "too_close_to_tell": 9}, "mean_difference": -9.84, "mean_absolute_difference_as_percent_of_the_mean_size": 16.8, "mean_absolute_difference_in_changes_between_members_as_percent_of_their_mean_size": 10.1}}}, {"quantity": "the enthalpy of the fastest path's highest saddle over the free reactants at 298 K, in kJ/mol", "methods_and_checks": ["Single points in def2-TZVPD in PySCF, on ωB97X-D3(BJ) structures (or in a few cases ωB97X-V's) that the learned potential OrbMol-v2 proposed, with harmonic thermal terms. Each is one reaction of free molecules in the gas, which was listed by rule, and the pair may react faster in another way. Against measurements on small molecules, ωB97M-V missed three of our five marks. Its reaction enthalpies are off by 7 kJ/mol on average (8%) in 27 cases with no transition metal, which passed, and by 20 (24%) in 14 with one, which missed. Its 16 rates of abstraction are off threefold on average, which passed. Its 12 other rates are off twentyfold, and their changes between like cases by 106%, which missed. The worst are its only two of transition metals: Ti(NMe2)4 with NH3 is ten million times too slow, for no known reason, and Fe(CO)4 with H2, which changes spin, 20,000 times too fast. Its 20 activation energies are off by 7 kJ/mol (42%), which missed. In that order CCSD(T), which lacks that Ti case, is off by 6%, 16%, elevenfold, eightfold and 21%. Four more cases have no calculated rate. Nearly all the rates are of silanes and germanes, and none is of Mo, W, Ru, Rh or Ir, nor of an exchange between centres, a silylation, an addition to an oxo or a transfer of O."], "members": [{"member": "AlH(CH3)2 + N2H4 → Al(NH2NH)(CH3)2 + H2", "ωB97M-V": 1.8, "PW6B95-D3(BJ)": -0.5, "PBE0-D3(BJ)": -11.0, "r²SCAN-D4": -22.6}, {"member": "GeH4 + N2H4 → GeH3NHNH2 + H2", "ωB97M-V": 195.2, "PW6B95-D3(BJ)": 194.2, "PBE0-D3(BJ)": 180.5, "r²SCAN-D4": 176.3}, {"member": "MoH2(EtCp)2 + N2H4 → MoH(NH2NH)(EtCp)2 + H2 (EtCp is ethylcyclopentadienyl, C7H9)", "ωB97M-V": 243.8, "PW6B95-D3(BJ)": 236.9, "PBE0-D3(BJ)": 234.7, "r²SCAN-D4": 222.7}, {"member": "MoH2Cp2 + N2H4 → MoH(NH2NH)Cp2 + H2 (Cp is cyclopentadienyl, C5H5)", "note": "Its own record has doubts.", "ωB97M-V": 257.0, "PW6B95-D3(BJ)": 254.3, "PBE0-D3(BJ)": 251.9, "r²SCAN-D4": 242.4}, {"member": "MoHCp(CO)3 + N2H4 → Mo(NH2NH)Cp(CO)3 + H2 (Cp is cyclopentadienyl, C5H5)", "note": "Its own record has doubts.", "ωB97M-V": 244.2, "PW6B95-D3(BJ)": 235.4, "PBE0-D3(BJ)": 234.4, "r²SCAN-D4": 213.4}, {"member": "SiH(CH3)3 + N2H4 → Si(CH3)3(NHNH2) + H2", "ωB97M-V": 161.2, "PW6B95-D3(BJ)": 164.2, "PBE0-D3(BJ)": 151.5, "r²SCAN-D4": 148.5}, {"member": "SiH(N(CH3)2)3 + N2H4 → Si(N(CH3)2)3(NHNH2) + H2", "ωB97M-V": 143.0, "PW6B95-D3(BJ)": 141.2, "PBE0-D3(BJ)": 132.9, "r²SCAN-D4": 127.6}, {"member": "SiH2Cl2 + N2H4 → SiHCl2NHNH2 + H2", "ωB97M-V": 126.4, "PW6B95-D3(BJ)": 124.6, "PBE0-D3(BJ)": 110.4, "r²SCAN-D4": 105.9}, {"member": "SiH2I2 + N2H4 → SiHI2NHNH2 + H2", "ωB97M-V": 126.0, "PW6B95-D3(BJ)": 123.5, "PBE0-D3(BJ)": 109.4, "r²SCAN-D4": 106.8}, {"member": "SiH3N(CH3)2 + N2H4 → SiH2(N(CH3)2)(NHNH2) + H2", "ωB97M-V": 131.0, "PW6B95-D3(BJ)": 128.5, "PBE0-D3(BJ)": 116.0, "r²SCAN-D4": 111.8}, {"member": "SiHCl3 + N2H4 → SiCl3NHNH2 + H2", "ωB97M-V": 134.2, "PW6B95-D3(BJ)": 132.2, "PBE0-D3(BJ)": 118.2, "r²SCAN-D4": 113.8}, {"member": "TaH3Cp2 + N2H4 → TaH2(NH2NH)Cp2 + H2 (Cp is cyclopentadienyl, C5H5)", "note": "Its own record has doubts.", "ωB97M-V": 190.9, "PW6B95-D3(BJ)": 182.1, "PBE0-D3(BJ)": 183.8, "r²SCAN-D4": 181.8}, {"member": "WH2Cp2 + N2H4 → WH(NH2NH)Cp2 + H2 (Cp is cyclopentadienyl, C5H5)", "ωB97M-V": 251.4, "PW6B95-D3(BJ)": 248.5, "PBE0-D3(BJ)": 243.7, "r²SCAN-D4": 233.1}], "agreement": {"margin": 4.0, "all methods": {"on_each_member's_sign": {"agree": 12, "disagree": 0, "too_close_to_tell": 1}, "on_each_pair's_order": {"agree": 73, "disagree": 1, "too_close_to_tell": 4}}, "PW6B95-D3(BJ) against ωB97M-V": {"on_each_member's_sign": {"agree": 12, "disagree": 0, "too_close_to_tell": 1}, "on_each_pair's_order": {"agree": 74, "disagree": 0, "too_close_to_tell": 4}, "mean_difference": -3.15, "mean_absolute_difference_as_percent_of_the_mean_size": 2.1, "mean_absolute_difference_in_changes_between_members_as_percent_of_their_mean_size": 4.3}, "PBE0-D3(BJ) against ωB97M-V": {"on_each_member's_sign": {"agree": 12, "disagree": 0, "too_close_to_tell": 1}, "on_each_pair's_order": {"agree": 74, "disagree": 0, "too_close_to_tell": 4}, "mean_difference": -11.5, "mean_absolute_difference_as_percent_of_the_mean_size": 6.8, "mean_absolute_difference_in_changes_between_members_as_percent_of_their_mean_size": 5.7}, "r²SCAN-D4 against ωB97M-V": {"on_each_member's_sign": {"agree": 12, "disagree": 0, "too_close_to_tell": 1}, "on_each_pair's_order": {"agree": 74, "disagree": 1, "too_close_to_tell": 3}, "mean_difference": -18.8, "mean_absolute_difference_as_percent_of_the_mean_size": 11.1, "mean_absolute_difference_in_changes_between_members_as_percent_of_their_mean_size": 7.5}}}]}